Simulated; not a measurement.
{"formula": "YCoS3", "space_group": "Pnma", "property": "elastic stiffness", "method": {"name": "r²SCAN, from the stresses under strains of about 1% with the atoms relaxed, at 0 K", "program": "dft", "known_error": "In our tests of r²SCAN on semiconductors and insulators without moments, the bulk modulus was typically 6% from the measured one (167 crystals), and the shear modulus 4%, mostly too high (57). The strained cells have tetrahedra with Blöchl's correction."}, "notes": ["The constants are the independent ones, in Voigt's notation, with x along a and y in the plane of a and b.", "The first three moduli are a polycrystal's, as Hill's means of Reuss's and Voigt's bounds, and they give the sound speeds and the Debye temperature. The hydrostatic bulk modulus is a single crystal's, in the limit of zero pressure. The minimum conductivity is Cahill's estimate of what vibrations alone would carry in the same solid fully disordered, at high temperature, and isn't the crystal's.", "An elastically stable crystal can still have unstable vibrations."], "caution": "The crystal's structure or ground state is in some doubt; see the notes after the results.", "values": {"bulk_modulus_GPa": 101, "shear_modulus_GPa": 54.1, "young_modulus_GPa": 138, "poisson_ratio": 0.27, "elastically_stable": true, "elastic_constants_GPa": {"C11": 106, "C12": 61.5, "C13": 94.4, "C22": 236, "C23": 58.3, "C33": 178, "C44": 65.1, "C55": 56.5, "C66": 84.2}, "density_g_per_cm3": 4.77, "hydrostatic_bulk_modulus_GPa": 96.1, "bulk_modulus_bounds_GPa": [96.1, 105], "shear_modulus_bounds_GPa": [46.6, 61.6], "universal_anisotropy_index": 1.7, "bulk_over_shear_modulus": 1.86, "young_moduli_along_x_y_z_GPa": [52.2, 200, 94.7], "linear_compressibilities_along_x_y_z_per_TPa": [7.19, 2.09, 1.12], "longitudinal_sound_speed_km_per_s": 6.02, "transverse_sound_speed_km_per_s": 3.37, "mean_sound_speed_km_per_s": 3.75, "debye_temperature_K": 434, "minimum_lattice_thermal_conductivity_W_per_m_K": 1.1}, "structure": {"cell": {"a": 7.581, "b": 3.602, "c": 12.431}, "sites": [["Y", "4c", 0.0882, 0.25, 0.1729], ["Co", "4c", 0.3322, 0.25, 0.9535], ["S", "4c", 0.1944, 0.25, 0.7899], ["S", "4c", 0.3412, 0.25, 0.5046], ["S", "4c", 0.5017, 0.25, 0.0996]], "relaxed_in": "r²SCAN", "starting_structure": "a guess, made by putting other elements into a known structure and scaling its cell"}, "ground_state": {"method": "r²SCAN", "program": "dft", "energy_above_hull_meV_per_atom": 69, "magnetic_order": "none"}, "notes_on_the_results": {"notes": ["The remaining notes are on the crystal's structure and ground state.", "In r²SCAN, a gap as narrow as this crystal's is often half the real one, or less."]}, "run_times": {"this_property": ["r²SCAN relaxation in a fixed cell for the elastic constants, 7 runs (20 atoms, 1,026 k-points): from 78 s (3 steps) to 2.2 min (5 steps) on 16 vCPUs (Intel Xeon), summing to 13 min.", "r²SCAN single point for the elastic constants (20 atoms, 1,026 k-points): 52 s on 16 vCPUs (Intel Xeon).", "Together these used 3.6 vCPU-hours."]}}